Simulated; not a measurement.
{"material": "R-3m RbSmO₂(10-14) on I4₁/a BaMoO₄(112)", "family": "junctions of semiconductors and insulators", "design": {"substrate": "BaMoO4", "film": "RbSmO2", "fit": 1}, "method": "One abrupt interface between two stoichiometric slabs in vacuum, at 0 K, with the film strained to the substrate. Indices are on the axes of each space group's standard setting. Each crystal was relaxed beforehand in r²SCAN+rVV10 in VASP. The learned potential PET-MAD ranked its faces and endings, and with D3 chose the arrangement, and but for magnetic metals and some other magnets set the film's thinning and inner displacements and each slab's far face, which DFT holds as they are. r²SCAN+rVV10 in our DFT code (PAW, 480 eV, dipole correction) relaxed up to 6 Å on each side of the interface, and the same atoms of each slab alone, for up to three pairs of endings. The values are those of the pair with the highest work of separation less the cost of its two cuts, which is the potential's less what the bare slabs gain in DFT. Band edges are those of the unstrained bulk crystals in HSE06, plus any spin–orbit shift from r²SCAN in VASP, lined up by the atoms' potentials in each slab's middle, and followed to the interface along any field there.", "check_against_measurements": {"summary": "The valence offsets were compared with published measurements on 103 pairs, whatever face was measured, and the conduction offsets on 40, many of them derived from measured gaps. They were 0.91 and 0.93 eV off (root mean square). Half of the valence offsets were within 0.38 eV, but 19 missed by over 1 eV, and the worst by 3.9 eV. Sorted afterwards, those with a face that is said to be made neutral by a partly filled plane, or with a warning of a field, did no better than predicting no change, and those with a gap of over 6 eV were about 1.2 eV off. The work and the dipole are unchecked. About a fifth of the library was added after this comparison: most of its magnets, ordered alloys and semimetals, every crystal of over 24 atoms, and those with Pr, Nd or a noble gas.", "properties": {"valence offset": {"bar": "missed, with a mean error in a change of 0.92 eV, against a bar of 0.35 and 1.76 for predicting no change", "least_change_taken_as_resolved": "0.95 eV"}, "conduction offset": {"bar": "missed, with a mean error in a change of 0.70 eV, against a bar of 0.35 and 1.42 for predicting no change", "least_change_taken_as_resolved": "0.95 eV"}}}, "known_limit": "Where our DFT code holds a lanthanide's 4f shell in the core, it uses pslibrary's PAW files with an added f projector. That projector was set by agreement with VASP, so a repeat in VASP isn't wholly independent. Our DFT code often warns that a k-mesh, which is shifted off Γ, lacks the crystal's symmetry. For 107 bulk crystals with that warning, the HSE06 gaps were within 0.1 eV of VASP's. Its effect on the slabs is untested.", "warnings": ["The 4f electrons of Sm are held in the core, as for a trivalent atom, by pslibrary's PAW files with an added f projector that was set by agreement with VASP.", "Nothing tests how far the two crystals would react in time, or whether this interface could be grown. Other faces, endings or oxygen contents can give very different values."], "caution": "Some of these results are doubtful; see the notes after them.", "substrate": {"formula": "BaMoO4", "space_group": "I4_1/a", "lattice_lengths_A": [5.588, 5.588, 12.626], "face": "(112)", "cells_in_the_ending": 1, "outer_planes_before_relaxing": "O, O₂ at 0.9 Å, Ba₂Mo₂O at 1.7 Å, O at 1.9 Å (the cut goes through a plane of O₂, and leaves it partly filled, with O)", "on_the_relaxed_bare_face": "each element's outermost atom lies at a depth of 0.0 Å for O, 1.6 Å for Mo and 1.7 Å for Ba", "hse06_gap_eV": 5.52, "r2scan_rvv10_gap_without_spin_orbit_coupling_eV": 4.45, "spin_orbit_coupling_included": true, "bare_ionisation_energy_eV": 8.13, "bare_electron_affinity_eV": 2.6}, "film": {"formula": "RbSmO2", "space_group": "R-3m", "lattice_lengths_A": [3.572, 3.572, 19.51], "face": "(10-14)", "cells_in_the_ending": 1, "outer_planes_before_relaxing": "RbSmO, O at 0.5 Å, RbSmO at 2.8 Å", "on_the_relaxed_bare_face": "each element's outermost atom lies at a depth of 0.0 Å for Rb, 0.2 Å for O and 0.4 Å for Sm", "note": "The lattice lengths are the unstrained crystal's, and the bare levels the strained film's.", "hse06_gap_eV": 4.88, "r2scan_rvv10_gap_without_spin_orbit_coupling_eV": 3.89, "spin_orbit_coupling_included": true, "bare_ionisation_energy_eV": 4.9, "bare_electron_affinity_eV": 0.01}, "fit": "2 cells of RbSmO₂(10-14) on 1 of BaMoO₄(112), with [1-210] along [11-1], in 58.9 Å² and 128 atoms; the film is strained by +4.2% and +2.6% in the plane and −2.0% along its normal", "values": {"valence_offset_eV": 1.64, "conduction_offset_eV": 1.0, "work_of_separation_J_per_m2": 0.85, "shortest_distance_across_A": 2.54, "interface_dipole_eV": -1.59, "alignment": "staggered (type II), with the lower conduction edge in BaMoO₄ and the higher valence edge in RbSmO₂"}, "standard_errors": {}, "definitions": {"valence_offset_eV": "The film's valence edge less the substrate's.", "conduction_offset_eV": "The film's conduction edge less the substrate's.", "work_of_separation_J_per_m2": "The energy to part the interface into two relaxed slabs, with the film still strained.", "shortest_distance_across_A": "The shortest distance between an atom of the substrate and one of the film.", "interface_dipole_eV": "How far joining raises the film's levels against the substrate's, from where a common vacuum level puts them."}, "search": ["the learned potential PET-MAD, with D3's dispersion, relaxed 32 placings, and has a work of separation of 0.93 J/m² for this one", "BaMoO₄ ends, before relaxing and in one cell of its face, in O, O₂ at 0.9 Å, Ba₂Mo₂O at 1.7 Å, O at 1.9 Å (the cut goes through a plane of O₂, and leaves it partly filled, with O)", "RbSmO₂ ends, before relaxing and in one cell of its face, in RbSmO, O at 0.5 Å, RbSmO at 2.8 Å", "the potential has no spin, and was given Y in place of Sm"], "other_endings": [], "bonding": "shortest distance across 2.54 Å (Sm–O, the film's atom first); contacts within 1.17 times their covalent radii and 0.7 Å of both atoms' shortest: Sm–O 3.4 per nm² at 2.54–2.63 Å, Rb–O 6.8 per nm² at 2.62–2.86 Å, O–Ba 3.4 per nm² at 2.66–2.67 Å", "structure": {"cell_A": [[7.448, 0.0, 0.0], [0.0, 7.903, 0.0], [0.0, 0.0, 50.4]], "symbols": "O O O O Ba Ba Mo Mo O O O O O O O O Ba Ba Mo Mo O O O O O O O O Ba Ba Mo Mo O O O O O O O O Ba Ba Mo Mo O O O O O O O O Ba Ba Mo Mo O O O O O O O O Ba Ba Mo Mo O O O O O Rb Sm O O Rb Sm O O Rb Sm O O Rb Sm O O Rb Sm O O Rb Sm O O Rb Sm O O Rb Sm O O Rb Sm O O Rb Sm O O Rb Sm O O Rb Sm O O Rb Sm O O Rb Sm O", "substrate_atoms": 72, "positions_from_the_learned_potential_A": [[0.93, 6.34, 6.76], [4.93, 6.53, 7.51], [2.85, 0.6, 7.76], [5.52, 1.48, 8.1], [0.67, 1.8, 8.5], [4.53, 4.04, 8.43], [0.7, 5.84, 8.37], [4.42, 0.08, 8.35], [7.12, 4.36, 8.39], [2.29, 5.34, 9.04], [0.07, 7.24, 9.3], [2.9, 2.49, 10.03], [4.34, 7.57, 10.09], [7.1, 2.51, 10.87], [4.96, 4.41, 11.06], [0.15, 5.31, 11.59], [2.79, 5.96, 11.7], [6.5, 7.86, 11.75], [2.8, 2.0, 11.73], [6.52, 3.93, 11.76], [1.72, 0.59, 11.84], [4.37, 1.55, 12.42], [2.17, 3.38, 12.64], [4.98, 6.36, 13.38], [6.41, 3.52, 13.47], [1.77, 6.5, 14.21], [7.02, 0.43, 14.44], [2.23, 1.41, 14.94], [4.88, 1.98, 15.1], [1.16, 3.95, 15.1], [4.88, 5.93, 15.1], [1.16, 0.0, 15.1], [3.81, 4.52, 15.27], [6.47, 5.5, 15.77], [4.27, 7.33, 15.99], [7.07, 2.4, 16.73], [1.06, 7.47, 16.82], [3.87, 2.54, 17.56], [1.67, 4.38, 17.79], [4.32, 5.36, 18.29], [6.98, 5.93, 18.45], [3.25, 0.0, 18.45], [6.98, 1.98, 18.45], [3.25, 3.95, 18.45], [5.91, 0.57, 18.61], [1.12, 1.55, 19.12], [6.36, 3.38, 19.34], [1.72, 6.36, 20.08], [3.16, 3.52, 20.17], [5.96, 6.5, 20.91], [3.76, 0.45, 21.14], [6.4, 1.41, 21.61], [1.63, 2.01, 21.74], [5.33, 3.95, 21.79], [1.66, 5.97, 21.81], [5.35, 0.0, 21.79], [0.56, 4.59, 22.03], [3.25, 5.52, 22.46], [1.11, 7.41, 22.69], [3.76, 2.21, 23.73], [5.26, 7.51, 23.51], [0.43, 2.57, 24.01], [5.92, 4.76, 24.35], [1.27, 5.41, 24.83], [3.74, 6.18, 25.3], [7.43, 0.04, 25.08], [3.71, 2.01, 25.47], [0.05, 4.1, 24.83], [2.36, 0.91, 25.91], [5.21, 1.21, 26.04], [3.55, 3.64, 26.13], [7.34, 3.61, 26.47], [7.42, 3.74, 43.4], [5.56, 6.47, 43.64], [5.56, 2.44, 43.17], [7.42, 0.83, 43.1], [5.56, 2.17, 41.04], [7.42, 4.78, 40.88], [7.42, 0.65, 40.88], [5.56, 7.11, 40.67], [7.42, 0.5, 38.57], [5.56, 3.02, 38.39], [5.56, 6.97, 38.39], [7.42, 5.54, 38.2], [1.83, 6.7, 36.01], [7.42, 1.32, 35.83], [7.42, 5.27, 35.83], [5.56, 3.84, 35.64], [7.42, 5.0, 33.45], [5.56, 7.52, 33.27], [5.56, 3.57, 33.26], [7.42, 2.14, 33.08], [1.84, 3.41, 31.02], [7.39, 5.81, 30.65], [7.42, 1.94, 30.8], [5.55, 0.41, 30.57], [0.01, 1.76, 28.66], [5.43, 4.1, 28.17], [5.55, 0.36, 28.34], [7.41, 7.04, 27.74], [3.69, 3.74, 43.4], [1.84, 6.47, 43.64], [1.83, 2.44, 43.17], [3.69, 0.83, 43.1], [1.83, 2.17, 41.04], [3.7, 4.78, 40.88], [3.69, 0.65, 40.88], [1.83, 7.11, 40.67], [3.69, 0.5, 38.57], [1.83, 3.02, 38.39], [1.83, 6.97, 38.39], [3.7, 5.54, 38.2], [5.56, 6.7, 36.01], [3.69, 1.32, 35.83], [3.7, 5.27, 35.83], [1.83, 3.84, 35.64], [3.69, 5.0, 33.45], [1.83, 7.52, 33.27], [1.83, 3.57, 33.26], [3.7, 2.14, 33.08], [5.56, 3.41, 31.01], [3.68, 5.83, 30.69], [3.69, 1.94, 30.8], [1.85, 0.38, 30.57], [3.67, 1.8, 28.6], [1.81, 4.16, 28.18], [1.85, 0.36, 28.34], [3.75, 6.81, 27.95]], "relaxed_positions_A": [[0.93, 6.34, 6.76], [4.93, 6.53, 7.51], [2.85, 0.6, 7.76], [5.52, 1.48, 8.1], [0.67, 1.8, 8.5], [4.53, 4.04, 8.43], [0.7, 5.84, 8.37], [4.42, 0.08, 8.35], [7.12, 4.36, 8.39], [2.29, 5.34, 9.04], [0.07, 7.24, 9.3], [2.9, 2.49, 10.03], [4.34, 7.57, 10.09], [7.1, 2.51, 10.87], [4.96, 4.41, 11.06], [0.15, 5.31, 11.59], [2.79, 5.96, 11.7], [6.5, 7.86, 11.75], [2.8, 2.0, 11.73], [6.52, 3.93, 11.76], [1.72, 0.59, 11.84], [4.37, 1.55, 12.42], [2.17, 3.38, 12.64], [4.98, 6.36, 13.38], [6.41, 3.52, 13.47], [1.77, 6.5, 14.21], [7.02, 0.43, 14.44], [2.23, 1.41, 14.94], [4.88, 1.98, 15.1], [1.16, 3.95, 15.1], [4.88, 5.93, 15.1], [1.16, 0.0, 15.1], [3.81, 4.52, 15.27], [6.47, 5.5, 15.77], [4.27, 7.33, 15.99], [7.07, 2.4, 16.73], [1.06, 7.47, 16.82], [3.87, 2.54, 17.56], [1.67, 4.38, 17.79], [4.32, 5.36, 18.29], [6.98, 5.93, 18.45], [3.25, 0.0, 18.45], [6.98, 1.98, 18.45], [3.25, 3.95, 18.45], [5.91, 0.57, 18.61], [1.12, 1.55, 19.12], [6.36, 3.38, 19.34], [1.72, 6.36, 20.08], [3.16, 3.52, 20.17], [5.96, 6.5, 20.91], [3.76, 0.46, 21.11], [6.41, 1.41, 21.58], [1.63, 2.0, 21.76], [5.33, 3.95, 21.83], [1.66, 5.97, 21.81], [5.34, 0.01, 21.77], [0.56, 4.59, 22.02], [3.25, 5.53, 22.44], [1.1, 7.41, 22.67], [3.77, 2.28, 23.68], [5.24, 7.54, 23.49], [0.42, 2.57, 24.01], [5.93, 4.79, 24.36], [1.3, 5.4, 24.78], [3.74, 6.18, 25.33], [7.42, 0.01, 25.08], [3.72, 2.04, 25.42], [0.06, 4.11, 24.83], [2.39, 0.9, 25.82], [5.21, 1.25, 25.98], [3.52, 3.64, 26.12], [7.36, 3.65, 26.48], [7.41, 3.86, 43.55], [5.55, 6.59, 43.8], [5.55, 2.55, 43.33], [7.41, 0.94, 43.26], [5.55, 2.29, 41.2], [7.41, 4.9, 41.04], [7.41, 0.77, 41.03], [5.55, 7.23, 40.82], [7.41, 0.61, 38.73], [5.55, 3.14, 38.54], [5.55, 7.09, 38.54], [7.41, 5.66, 38.36], [1.83, 6.82, 36.17], [7.41, 1.44, 35.98], [7.41, 5.39, 35.98], [5.55, 3.96, 35.8], [7.41, 5.12, 33.61], [5.55, 7.64, 33.42], [5.55, 3.69, 33.42], [7.41, 2.26, 33.23], [1.83, 3.5, 31.06], [7.4, 5.86, 30.77], [7.41, 2.0, 30.88], [5.55, 0.41, 30.64], [0.0, 1.8, 28.66], [5.43, 4.12, 28.19], [5.55, 0.38, 28.34], [7.4, 7.04, 27.61], [3.69, 3.86, 43.55], [1.83, 6.59, 43.8], [1.83, 2.55, 43.33], [3.69, 0.94, 43.26], [1.83, 2.29, 41.2], [3.69, 4.9, 41.04], [3.69, 0.77, 41.03], [1.83, 7.23, 40.82], [3.69, 0.61, 38.73], [1.83, 3.14, 38.54], [1.83, 7.09, 38.54], [3.69, 5.66, 38.36], [5.55, 6.82, 36.17], [3.69, 1.44, 35.98], [3.69, 5.39, 35.98], [1.83, 3.96, 35.8], [3.69, 5.12, 33.61], [1.83, 7.64, 33.42], [1.83, 3.69, 33.42], [3.69, 2.26, 33.23], [5.55, 3.5, 31.05], [3.69, 5.89, 30.78], [3.68, 2.01, 30.88], [1.84, 0.38, 30.63], [3.67, 1.85, 28.59], [1.81, 4.2, 28.22], [1.84, 0.37, 28.34], [3.73, 6.78, 27.92]], "largest_force_eV_per_A": 0.068}, "notes_on_the_results": {"warnings": ["BaMoO₄'s bare levels, and so the dipole, are those of its partly filled plane, and may be far from a real surface's. So may the line-up, where the crystals hardly bond.", "In the slab of RbSmO₂, the elements' potentials have shifted from the bulk's by amounts that differ by 0.71 eV, and their mean places its edges.", "In the joined cell, through much of the slab of RbSmO₂, some distances between neighbours have changed by about 0.3 Å beyond any strain, so it may no longer have the structure that is named."]}, "run_times": ["structure search with the learned potential PET-MAD and D3 (128 atoms): 241 s on 16 vCPUs (AMD EPYC).", "r²SCAN+rVV10 potentials and edges of a bulk crystal in our DFT code, 2 runs (4 to 12 atoms): 6 s each on 16 vCPUs (AMD EPYC, Intel Xeon).", "HSE06 band edges of a bulk crystal in our DFT code (12 atoms): 9 s on 16 vCPUs (AMD EPYC).", "HSE06 band edges of a bulk crystal in our DFT code (4 atoms): 40 s on 16 vCPUs (AMD EPYC).", "r²SCAN+rVV10 relaxation of a slab in our DFT code, 3 runs (56 to 128 atoms): 59 to 702 s each on 16 vCPUs (AMD EPYC, Intel Xeon).", "r²SCAN+rVV10 single point of a slab in our DFT code, 3 runs (56 to 128 atoms): 59 to 267 s each on 16 vCPUs (AMD EPYC, Intel Xeon)."]}